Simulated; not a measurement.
{"series": "Reactions of Cu(P(CH3)3)(acac) in the gas: abstraction at C–H", "what_changes": "the other molecule", "about": "These values are gathered from the members' own records, and the series may have further members that aren't given here. A pair of members is compared in the methods that have both. The methods disagree on it if two put it in opposite orders, each by more than any stated margin, and it's otherwise too close to tell if one is within that margin. Signs are counted likewise. A percentage is null where the mean size is within the margin. Agreement between methods doesn't show that they're right.", "quantities": [{"quantity": "the reaction's enthalpy at 298 K, in kJ/mol", "methods_and_checks": ["Single points in def2-TZVPD in PySCF, on ωB97X-D3(BJ) structures (or in a few cases ωB97X-V's) that the learned potential OrbMol-v2 proposed, with harmonic thermal terms. Each is one reaction of free molecules in the gas, which was listed by rule, and the pair may react faster in another way. Against measurements on small molecules, ωB97M-V missed three of our five marks. Its reaction enthalpies are off by 7 kJ/mol on average (8%) in 27 cases with no transition metal, which passed, and by 20 (24%) in 14 with one, which missed. Its 16 rates of abstraction are off threefold on average, which passed. Its 12 other rates are off twentyfold, and their changes between like cases by 106%, which missed. The worst are its only two of transition metals: Ti(NMe2)4 with NH3 is ten million times too slow, for no known reason, and Fe(CO)4 with H2, which changes spin, 20,000 times too fast. Its 20 activation energies are off by 7 kJ/mol (42%), which missed. In that order CCSD(T), which lacks that Ti case, is off by 6%, 16%, elevenfold, eightfold and 21%. Four more cases have no calculated rate. Nearly all the rates are of silanes and germanes, and none is of Mo, W, Ru, Rh or Ir, nor of an exchange between centres, a silylation, an addition to an oxo or a transfer of O."], "members": [{"member": "Cu(P(CH3)3)(acac) + CH3 → Cu(CH3C(O)CHC(CH2)O)(P(CH3)3) + CH4 (acac is acetylacetonate, C5H7O2)", "ωB97M-V": -42.5, "PW6B95-D3(BJ)": -51.0, "PBE0-D3(BJ)": -46.4, "r²SCAN-D4": -48.5}, {"member": "Cu(P(CH3)3)(acac) + CH3 → Cu(P(CH2)(CH3)2)(acac) + CH4 (acac is acetylacetonate, C5H7O2)", "ωB97M-V": -21.0, "PW6B95-D3(BJ)": -36.0, "PBE0-D3(BJ)": -27.7, "r²SCAN-D4": -32.3}, {"member": "Cu(P(CH3)3)(acac) + Cl → Cu(CH3C(O)CHC(CH2)O)(P(CH3)3) + HCl (acac is acetylacetonate, C5H7O2)", "note": "Its own record has doubts.", "ωB97M-V": -35.0, "PW6B95-D3(BJ)": -40.5, "PBE0-D3(BJ)": -42.9, "r²SCAN-D4": -56.6}, {"member": "Cu(P(CH3)3)(acac) + Cl → Cu(P(CH2)(CH3)2)(acac) + HCl (acac is acetylacetonate, C5H7O2)", "note": "Its own record has doubts.", "ωB97M-V": -13.5, "PW6B95-D3(BJ)": -25.5, "PBE0-D3(BJ)": -24.3, "r²SCAN-D4": -40.4}, {"member": "Cu(P(CH3)3)(acac) + H → Cu(CH3C(O)CHC(CH2)O)(P(CH3)3) + H2 (acac is acetylacetonate, C5H7O2)", "ωB97M-V": -34.9, "PW6B95-D3(BJ)": -42.7, "PBE0-D3(BJ)": -35.3, "r²SCAN-D4": -57.3}, {"member": "Cu(P(CH3)3)(acac) + H → Cu(P(CH2)(CH3)2)(acac) + H2 (acac is acetylacetonate, C5H7O2)", "ωB97M-V": -13.4, "PW6B95-D3(BJ)": -27.8, "PBE0-D3(BJ)": -16.6, "r²SCAN-D4": -41.1}, {"member": "Cu(P(CH3)3)(acac) + NH2 → Cu(CH3C(O)CHC(CH2)O)(P(CH3)3) + NH3 (acac is acetylacetonate, C5H7O2)", "ωB97M-V": -50.9, "PW6B95-D3(BJ)": -56.0, "PBE0-D3(BJ)": -54.9, "r²SCAN-D4": -58.6}, {"member": "Cu(P(CH3)3)(acac) + NH2 → Cu(P(CH2)(CH3)2)(acac) + NH3 (acac is acetylacetonate, C5H7O2)", "note": "Its own record has doubts.", "ωB97M-V": -29.4, "PW6B95-D3(BJ)": -41.0, "PBE0-D3(BJ)": -36.2, "r²SCAN-D4": -42.5}, {"member": "Cu(P(CH3)3)(acac) + O → Cu(CH3C(O)CHC(CH2)O)(P(CH3)3) + OH (acac is acetylacetonate, C5H7O2) (O as a triplet)", "note": "Its own record has doubts.", "ωB97M-V": -33.5, "PW6B95-D3(BJ)": -37.7, "PBE0-D3(BJ)": -42.8, "r²SCAN-D4": -63.4}, {"member": "Cu(P(CH3)3)(acac) + O → Cu(P(CH2)(CH3)2)(acac) + OH (acac is acetylacetonate, C5H7O2) (O as a triplet)", "note": "Its own record has doubts.", "ωB97M-V": -12.0, "PW6B95-D3(BJ)": -22.8, "PBE0-D3(BJ)": -24.1, "r²SCAN-D4": -47.2}, {"member": "Cu(P(CH3)3)(acac) + OH → Cu(CH3C(O)CHC(CH2)O)(P(CH3)3) + H2O (acac is acetylacetonate, C5H7O2)", "ωB97M-V": -93.4, "PW6B95-D3(BJ)": -98.1, "PBE0-D3(BJ)": -98.1, "r²SCAN-D4": -106.9}, {"member": "Cu(P(CH3)3)(acac) + OH → Cu(P(CH2)(CH3)2)(acac) + H2O (acac is acetylacetonate, C5H7O2)", "note": "Its own record has doubts.", "ωB97M-V": -71.9, "PW6B95-D3(BJ)": -83.2, "PBE0-D3(BJ)": -79.5, "r²SCAN-D4": -90.7}], "agreement": {"margin": 4.0, "all methods": {"on_each_member's_sign": {"agree": 12, "disagree": 0}, "on_each_pair's_order": {"agree": 43, "disagree": 10, "too_close_to_tell": 13}}, "PW6B95-D3(BJ) against ωB97M-V": {"on_each_member's_sign": {"agree": 12, "disagree": 0}, "on_each_pair's_order": {"agree": 56, "disagree": 0, "too_close_to_tell": 10}, "mean_difference": -9.24, "mean_absolute_difference_as_percent_of_the_mean_size": 24.6, "mean_absolute_difference_in_changes_between_members_as_percent_of_their_mean_size": 16.5}, "PBE0-D3(BJ) against ωB97M-V": {"on_each_member's_sign": {"agree": 12, "disagree": 0}, "on_each_pair's_order": {"agree": 55, "disagree": 0, "too_close_to_tell": 11}, "mean_difference": -6.45, "mean_absolute_difference_as_percent_of_the_mean_size": 17.1, "mean_absolute_difference_in_changes_between_members_as_percent_of_their_mean_size": 14.5}, "r²SCAN-D4 against ωB97M-V": {"on_each_member's_sign": {"agree": 12, "disagree": 0}, "on_each_pair's_order": {"agree": 47, "disagree": 8, "too_close_to_tell": 11}, "mean_difference": -19.5, "mean_absolute_difference_as_percent_of_the_mean_size": 51.9, "mean_absolute_difference_in_changes_between_members_as_percent_of_their_mean_size": 40.6}}}, {"quantity": "the enthalpy of the fastest path's highest saddle over the free reactants at 298 K, in kJ/mol", "methods_and_checks": ["Single points in def2-TZVPD in PySCF, on ωB97X-D3(BJ) structures (or in a few cases ωB97X-V's) that the learned potential OrbMol-v2 proposed, with harmonic thermal terms. Each is one reaction of free molecules in the gas, which was listed by rule, and the pair may react faster in another way. Against measurements on small molecules, ωB97M-V missed three of our five marks. Its reaction enthalpies are off by 7 kJ/mol on average (8%) in 27 cases with no transition metal, which passed, and by 20 (24%) in 14 with one, which missed. Its 16 rates of abstraction are off threefold on average, which passed. Its 12 other rates are off twentyfold, and their changes between like cases by 106%, which missed. The worst are its only two of transition metals: Ti(NMe2)4 with NH3 is ten million times too slow, for no known reason, and Fe(CO)4 with H2, which changes spin, 20,000 times too fast. Its 20 activation energies are off by 7 kJ/mol (42%), which missed. In that order CCSD(T), which lacks that Ti case, is off by 6%, 16%, elevenfold, eightfold and 21%. Four more cases have no calculated rate. Nearly all the rates are of silanes and germanes, and none is of Mo, W, Ru, Rh or Ir, nor of an exchange between centres, a silylation, an addition to an oxo or a transfer of O."], "members": [{"member": "Cu(P(CH3)3)(acac) + CH3 → Cu(CH3C(O)CHC(CH2)O)(P(CH3)3) + CH4 (acac is acetylacetonate, C5H7O2)", "ωB97M-V": 42.1, "PW6B95-D3(BJ)": 30.6, "PBE0-D3(BJ)": 25.4, "r²SCAN-D4": 23.4}, {"member": "Cu(P(CH3)3)(acac) + CH3 → Cu(P(CH2)(CH3)2)(acac) + CH4 (acac is acetylacetonate, C5H7O2)", "ωB97M-V": 45.2, "PW6B95-D3(BJ)": 35.6, "PBE0-D3(BJ)": 30.0, "r²SCAN-D4": 31.8}, {"member": "Cu(P(CH3)3)(acac) + Cl → Cu(CH3C(O)CHC(CH2)O)(P(CH3)3) + HCl (acac is acetylacetonate, C5H7O2)", "note": "Its own record has doubts.", "ωB97M-V": -19.1, "PW6B95-D3(BJ)": -38.5, "PBE0-D3(BJ)": -48.3, "r²SCAN-D4": -70.2}, {"member": "Cu(P(CH3)3)(acac) + Cl → Cu(P(CH2)(CH3)2)(acac) + HCl (acac is acetylacetonate, C5H7O2)", "note": "Its own record has doubts.", "ωB97M-V": -25.7, "PW6B95-D3(BJ)": -54.4, "PBE0-D3(BJ)": -68.6, "r²SCAN-D4": -99.3}, {"member": "Cu(P(CH3)3)(acac) + H → Cu(CH3C(O)CHC(CH2)O)(P(CH3)3) + H2 (acac is acetylacetonate, C5H7O2)", "ωB97M-V": 28.4, "PW6B95-D3(BJ)": 17.6, "PBE0-D3(BJ)": 13.6, "r²SCAN-D4": -4.5}, {"member": "Cu(P(CH3)3)(acac) + H → Cu(P(CH2)(CH3)2)(acac) + H2 (acac is acetylacetonate, C5H7O2)", "ωB97M-V": 35.1, "PW6B95-D3(BJ)": 23.4, "PBE0-D3(BJ)": 19.6, "r²SCAN-D4": -1.0}, {"member": "Cu(P(CH3)3)(acac) + NH2 → Cu(CH3C(O)CHC(CH2)O)(P(CH3)3) + NH3 (acac is acetylacetonate, C5H7O2)", "ωB97M-V": 27.2, "PW6B95-D3(BJ)": 17.7, "PBE0-D3(BJ)": 9.8, "r²SCAN-D4": 1.6}, {"member": "Cu(P(CH3)3)(acac) + NH2 → Cu(P(CH2)(CH3)2)(acac) + NH3 (acac is acetylacetonate, C5H7O2)", "note": "Its own record has doubts.", "ωB97M-V": -19.2, "PW6B95-D3(BJ)": -26.7, "PBE0-D3(BJ)": -39.4, "r²SCAN-D4": -45.3}, {"member": "Cu(P(CH3)3)(acac) + O → Cu(CH3C(O)CHC(CH2)O)(P(CH3)3) + OH (acac is acetylacetonate, C5H7O2) (O as a triplet)", "note": "Its own record has doubts.", "ωB97M-V": -36.2, "PW6B95-D3(BJ)": -52.9, "PBE0-D3(BJ)": -58.5, "r²SCAN-D4": -106.7}, {"member": "Cu(P(CH3)3)(acac) + O → Cu(P(CH2)(CH3)2)(acac) + OH (acac is acetylacetonate, C5H7O2) (O as a triplet)", "note": "Its own record has doubts.", "ωB97M-V": -107.6, "PW6B95-D3(BJ)": -122.5, "PBE0-D3(BJ)": -130.1, "r²SCAN-D4": -168.4}, {"member": "Cu(P(CH3)3)(acac) + OH → Cu(CH3C(O)CHC(CH2)O)(P(CH3)3) + H2O (acac is acetylacetonate, C5H7O2)", "ωB97M-V": -8.3, "PW6B95-D3(BJ)": -18.7, "PBE0-D3(BJ)": -24.3, "r²SCAN-D4": -37.9}, {"member": "Cu(P(CH3)3)(acac) + OH → Cu(P(CH2)(CH3)2)(acac) + H2O (acac is acetylacetonate, C5H7O2)", "note": "Its own record has doubts.", "ωB97M-V": -63.0, "PW6B95-D3(BJ)": -77.4, "PBE0-D3(BJ)": -80.0, "r²SCAN-D4": -100.4}], "agreement": {"margin": 4.0, "all methods": {"on_each_member's_sign": {"agree": 9, "disagree": 1, "too_close_to_tell": 2}, "on_each_pair's_order": {"agree": 58, "disagree": 2, "too_close_to_tell": 6}}, "PW6B95-D3(BJ) against ωB97M-V": {"on_each_member's_sign": {"agree": 12, "disagree": 0}, "on_each_pair's_order": {"agree": 62, "disagree": 0, "too_close_to_tell": 4}, "mean_difference": -13.8, "mean_absolute_difference_as_percent_of_the_mean_size": 36.1, "mean_absolute_difference_in_changes_between_members_as_percent_of_their_mean_size": 11.4}, "PBE0-D3(BJ) against ωB97M-V": {"on_each_member's_sign": {"agree": 12, "disagree": 0}, "on_each_pair's_order": {"agree": 62, "disagree": 1, "too_close_to_tell": 3}, "mean_difference": -20.8, "mean_absolute_difference_as_percent_of_the_mean_size": 54.6, "mean_absolute_difference_in_changes_between_members_as_percent_of_their_mean_size": 14.8}, "r²SCAN-D4 against ωB97M-V": {"on_each_member's_sign": {"agree": 9, "disagree": 1, "too_close_to_tell": 2}, "on_each_pair's_order": {"agree": 59, "disagree": 1, "too_close_to_tell": 6}, "mean_difference": -39.6, "mean_absolute_difference_as_percent_of_the_mean_size": 104.1, "mean_absolute_difference_in_changes_between_members_as_percent_of_their_mean_size": 43.0}}}]}